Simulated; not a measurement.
{"series": "Competing phases: perovskite ATiO₃ with 2 La for A and 2 Sc for Ti in 8 formula units, with its cations in a quasi-random order, stress-free", "what_changes": "A", "about": "These values are gathered from the members' own records, and the series may have further members that aren't given here. A pair of members is compared in the methods that have both. The methods disagree on it if two put it in opposite orders, each by more than any stated margin, and it's otherwise too close to tell if one is within that margin. Signs are counted likewise. A percentage is null where the mean size is within the margin. Agreement between methods doesn't show that they're right.", "quantities": [{"quantity": "its energy over the compounds into which it could split, in meV per formula unit", "methods_and_checks": ["DFT in VASP at 0 K, in small ordered cells, from structures that the learned potential PET-MAD proposed. Each functional has its own relaxations, but for HSE06, which is on the r²SCAN+rVV10 structures. For such cells it has no check against measurements. A doped cell is one arrangement in one shape of cell, either of which can decide the sign of a change."], "members": [{"member": "Ba", "note": "As the cell repeats, its added La and Sc atoms form endless rows of sites under 4 Å apart.", "r²SCAN+rVV10": 2.3, "PBEsol": 25.7, "LDA": 21.6, "HSE06": 6.6}, {"member": "Ca", "note": "As the cell repeats, its added La and Sc atoms form endless rows of sites under 4 Å apart. ", "r²SCAN+rVV10": 70.5, "PBEsol": 57.5, "LDA": 69.7, "HSE06": 61.7}, {"member": "Sr", "note": "As the cell repeats, its added La and Sc atoms form endless rows of sites under 4 Å apart.", "r²SCAN+rVV10": 59.1, "PBEsol": 52.1, "LDA": 56.2, "HSE06": 58.4}], "agreement": {"margin": 1.5, "all methods": {"on_each_member's_sign": {"agree": 3, "disagree": 0}, "on_each_pair's_order": {"agree": 3, "disagree": 0}}, "PBEsol against r²SCAN+rVV10": {"on_each_member's_sign": {"agree": 3, "disagree": 0}, "on_each_pair's_order": {"agree": 3, "disagree": 0}, "mean_difference": 1.13, "mean_absolute_difference_as_percent_of_the_mean_size": 32.9, "mean_absolute_difference_in_changes_between_members_as_percent_of_their_mean_size": 53.4}, "LDA against r²SCAN+rVV10": {"on_each_member's_sign": {"agree": 3, "disagree": 0}, "on_each_pair's_order": {"agree": 3, "disagree": 0}, "mean_difference": 5.2, "mean_absolute_difference_as_percent_of_the_mean_size": 17.4, "mean_absolute_difference_in_changes_between_members_as_percent_of_their_mean_size": 32.6}, "HSE06 against r²SCAN+rVV10": {"on_each_member's_sign": {"agree": 3, "disagree": 0}, "on_each_pair's_order": {"agree": 3, "disagree": 0}, "mean_difference": -1.73, "mean_absolute_difference_as_percent_of_the_mean_size": 10.5, "mean_absolute_difference_in_changes_between_members_as_percent_of_their_mean_size": 19.2}}}]}